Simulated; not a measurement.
{"film": "amorphous In–Zn oxide (In:Zn = 1:3)", "defect": "one H in an oxygen vacancy", "series": "Single H atoms in oxygen vacancies in amorphous In–Zn oxide (In:Zn = 1:3), from site to site", "method": "Plane-wave PAW DFT in our DFT code, at the one k-point (¼, ¼, ¼) and at the film's own fixed lattice. r²SCAN found the structures, with the middle of a smooth cutoff at 330 eV in the searches and then at 540 eV. HSE06, DD-PBE0 and HISS are single points at those structures, at 510 eV. DD-PBE0 has 1/ε∞ = 0.252 of exact exchange, by the film's calculated ε∞, and HISS is a double range-separated hybrid. An even number of electrons was relaxed without spin, and then tested for a lower magnetic state in r²SCAN, but in the hybrids only at saddles with a narrow gap. \"HSE06, relaxed\" is no single point, but has each structure converged again in HSE06. At each charge DFT relaxed starting structures about the site, and for a full shell that stayed there a learned potential proposed more. The lowest form at the site was taken, which needn't be the lowest in the cell. Where hops were searched, it then settled, step by step, into any lower minimum that it reaches with its electrons kept, either over less than 0.2 eV or, if that minimum is no hop away, by a way no higher than its lowest hop. Values are for the settled form unless they say otherwise. Only forms with the H on metal were searched, and a hydroxyl beside trapped electrons may lie lower. Further electrons count as the defect's if a metal within 4.2 Å of the H has a good share of them, so their trap may be a new bond beside it. Some starts at −1 moved metals or an O by 1 to 3 Å to make room for one, and how fast such a form arises is unknown. The learned potential followed up only the first round of those starts, and only where that gave a new or lower form. A hop moves an O or H by over 1.5 Å to another site, or changes what an H is bonded to. It keeps any trapped electrons at every minimum and saddle on its way, and in r²SCAN has a barrier back of at least 0.15 eV. Its barrier is r²SCAN's highest saddle over the start, with no zero-point energy or correction for images. Where it has several, those within 0.1 eV of that one were tested too, and some lower ones, as where its prefactor is large. Its rate adds the waiting time over any of them that lengthens the wait by a quarter or more in some method. An untested one may still be the slowest. A rate is along that one way, and counts no time in any minimum but the start. A hop's end may fall further. A single hop may be undone, so these aren't the activation energies of diffusion. Climbing-image nudged elastic bands (NEBs) ran towards the likeliest neighbouring minima. A saddle was sought at each hump, and any that converged was relaxed down both sides, until saddles, or NEBs with no hump, joined the two ends, or a few rounds had run. The lowest hops found are given, with each sort of end in turn. Rates are from harmonic transition-state theory with quantum modes and no thermal expansion, times Skodje and Truhlar's tunnelling factor for a parabolic barrier. A prefactor is one saddle's rate divided by exp(−barrier/kT), so it includes the zero-point energy, which the barrier leaves out. Every method's rate has r²SCAN's prefactor, in which any other mode within 15 cm⁻¹ of zero counts as 15. The modes are the whole cell's, at the lower cutoff. Structures and charges are r²SCAN's. In, Ga and Zn count as bonded to O within 2.65, 2.35 and 2.5 Å, and to H within 2.45, 2.2 and 2.25. A bond to O is broken or made if it passes that by 0.15 Å on both sides. Coordinates are in Å from the O, the vacant site, the H or the middle of two H.", "film's_making": "The film is modelled by 7 cubic, periodic and stoichiometric cells of 153 atoms, with no surface and no hydrogen of their own. A learned potential cooled each from a melt, at 30 K/ps from 1,900 to 700 K, at no pressure. Most compositions were cooled more slowly, but those like this one then tend to crystallise. 3 more of this film's cells were dropped for beginning to crystallise. r²SCAN relaxed the cells to zero pressure, though a cube keeps a shear stress of about 1 GPa, and aged them: it put a vacancy (neutral, and +2) or a proton at each O, or a hydride beside each metal atom, relaxed, undid that and relaxed again, and kept any form that was over 0.04 eV lower with no O–O or metal–metal bond. A wider search can still find lower ones. A sputtered or ALD film isn't made so, and its structure may differ.", "known_errors": "At 34 sites r²SCAN's search was repeated with twice the effort and another seed. Of their 50 lowest barriers, 37 stayed within 0.05 eV. The rest moved by a median of 24%, and three several-fold, mostly as the defect began in another form. At the full cutoff and with opposite finite differences, 12 hops' r²SCAN prefactors moved by 0.08 of a decade (root mean square; 20%), but the harmonic approximation itself wasn't tested. Converged again in cells eight times as large, in r²SCAN at the lower cutoff, 61 barriers moved by 0.10 eV (root mean square; 12% of their mean), and most where the defect rearranges the film widely. Nine more had saddles whose filled level lay over r²SCAN's conduction edge or within 0.3 eV of it, and at least four of those ionised. Even with their electrons kept at the defect, the nine fell by 25% on average (17% in HSE06 at those structures), and two by over 75%. At the same structures, 31 r²SCAN barriers differed in VASP by 0.05 eV (root mean square; 6%). Against the RPA at the same structures, 36 barriers of defects with H were on average 12% lower in r²SCAN, and 7 to 8% in HSE06 and DD-PBE0, while HISS's scattered by 12%. For 24 of bare vacancies, the root mean square difference was 5% in HSE06 and DD-PBE0, 10% in r²SCAN and 14% in HISS.", "lab_check": "We found no measured barrier or rate that is known to be this defect's, so these values are unchecked. Models of films' anneals and transistors' drift that were built on like calculations have missed their tests against measurements.", "cell": {"atoms": "In18 Zn54 O81", "side_Å": 12.36, "film's_density_g/cm³": 6.03}, "site": "cell 4, site 144 (Zn4), an O that was chosen at random, apart from its cell's others", "charges": [{"charge": "+1", "start": {"vacant_O_site_in_the_perfect_film": {"its_metals_(and_how_many_O_each_has)": "Zn at 1.90 Å (4 O), Zn at 1.96 Å (4 O), Zn at 1.99 Å (4 O), Zn at 2.05 Å (4 O)", "Bader_charge_e": -1.28, "electron's_potential_energy_over_the_mean_at_O_eV": -0.2}, "hydrogen_is": "H on metal", "hydrogen": [{"nearest_O_Å": 2.639, "its_metals": "Zn at 1.64 Å (3 O), Zn at 1.75 Å (3 O)", "Bader_charge_e": -0.41}]}, "search": "49 relaxations at neighbouring places, 51 NEBs and 62 saddles", "hops": [{"hop": "from H on metal to a hydroxyl", "saddles_on_the_way": 3, "H_moves_Å": [2.84], "film's_change": {"furthest_move": "Zn by 2.51 Å", "move_over_0.5_Å": "3 Zn and 1 O", "bonds_broken": "5 Zn–O", "bonds_made": "5 Zn–O"}, "saddle": {"its_unstable_mode_moves_most": "H", "hydrogen": [{"nearest_O_Å": 1.452, "its_metals": "Zn at 1.89 Å (3 O)", "Bader_charge_e": 0.06}], "atoms_within_3.5_Å_of_the_moving_H_xyz": "H 0.00 0.00 0.00; O -1.03 0.87 0.53; Zn 0.08 -1.17 -1.48; Zn 1.80 -1.35 0.36; Zn -2.44 -0.07 -0.41; Zn 0.00 2.61 0.09; O -1.82 -1.72 -1.24; O 0.49 -0.04 3.18; O -0.79 2.62 -1.70; In -0.58 -1.76 2.64; O 1.56 2.56 1.28; O 0.94 -2.84 1.49; Zn -2.21 2.12 1.57; O -0.73 -0.37 -3.35; O 3.31 -0.25 0.96; Zn -1.61 1.25 -2.81", "imaginary_wavenumber_cm⁻¹": 1363}, "end": {"hydrogen_is": "a hydroxyl", "hydrogen": [{"nearest_O_Å": 0.978, "next_O_Å": 2.06, "between_those_O_Å": 3.01, "nearest_O's_metals": "Zn at 1.98 Å (4 O), Zn at 2.03 Å (4 O), Zn at 2.15 Å (4 O)", "Bader_charge_e": 0.6}], "trapped_electrons": {"of_the_highest_filled_level": "Zn with 3 O has 20% (and gains 0.57 e), Zn with 3 O has 15% (and gains 0.33 e), Zn with 3 O has 10% (and gains 0.21 e)", "closest_of_those_metals": "Zn–Zn at 2.53 Å, against 2.98 in the perfect film"}}, "end_over_the_start_eV": {"r²SCAN": 0.05, "HSE06": 0.07, "DD-PBE0": 0.08, "HISS": 0.31, "HSE06, relaxed": 0.07}, "barrier_eV": {"r²SCAN": 1.4, "HSE06": 1.54, "DD-PBE0": 1.55, "HISS": 1.83, "HSE06, relaxed": 1.53}, "barrier's_range_across_methods": {"eV": 0.44, "percent_of_their_mean": 28}, "repeats": [{"method": "Exact exchange with RPA correlation in our DFT code, on r²SCAN's orbitals, with a screening cutoff of 200 eV and at the same k-point and structures. The program warns of so coarse a mesh, but in one InGaZnO₄ cell a 2×2×2 one moved a level and two barriers by under 0.01 eV (about 1% of a barrier).", "barrier_eV": 1.68}], "zero-point_change_eV": -0.09, "rates": {"100 °C": {"prefactor_THz": 420.0, "log10_of_the_rate_per_second": {"r²SCAN": -4.3, "HSE06": -6.1, "DD-PBE0": -6.3, "HISS": -10.1, "HSE06, relaxed": -6.1}, "range_in_decades": 5.9, "H's_rate_over_D's": 5.3}, "250 °C": {"prefactor_THz": 97.0, "log10_of_the_rate_per_second": {"r²SCAN": 0.5, "HSE06": -0.8, "DD-PBE0": -0.9, "HISS": -3.7, "HSE06, relaxed": -0.8}, "range_in_decades": 4.2, "H's_rate_over_D's": 2.4}, "400 °C": {"prefactor_THz": 59.0, "log10_of_the_rate_per_second": {"r²SCAN": 3.3, "HSE06": 2.3, "DD-PBE0": 2.2, "HISS": 0.0, "HSE06, relaxed": 2.3}, "range_in_decades": 3.3, "H's_rate_over_D's": 1.9}}}, {"hop": "from H on metal to a hydroxyl", "saddles_on_the_way": 1, "H_moves_Å": [2.94], "film's_change": {"furthest_move": "Zn by 0.91 Å", "move_over_0.5_Å": "3 Zn", "bonds_broken": "1 In–O and 3 Zn–O", "bonds_made": "1 In–O and 2 Zn–O"}, "saddle": {"its_unstable_mode_moves_most": "H", "hydrogen": [{"nearest_O_Å": 1.566, "its_metals": "Zn at 1.81 Å (3 O)", "Bader_charge_e": 0.02}], "atoms_within_3.5_Å_of_the_moving_H_xyz": "H 0.00 0.00 0.00; O -0.85 1.29 -0.27; Zn 0.08 -1.75 -0.43; Zn -1.80 0.33 -1.69; Zn 2.27 -0.27 -1.21; Zn -2.36 -0.89 0.93; O -0.88 -1.27 -2.20; O -1.31 -0.09 2.40; Zn 0.66 -0.18 2.68; Zn 0.30 2.32 -1.52; O 1.28 0.78 -2.54; O -1.72 -2.52 0.10; O 3.22 0.81 0.09; Zn 1.78 -2.48 1.63; Zn -1.47 1.84 2.58", "imaginary_wavenumber_cm⁻¹": 1223}, "end": {"hydrogen_is": "a hydroxyl", "hydrogen": [{"nearest_O_Å": 0.994, "next_O_Å": 1.74, "between_those_O_Å": 2.66, "nearest_O's_metals": "Zn at 2.00 Å (4 O), Zn at 2.02 Å (4 O), Zn at 2.02 Å (4 O)", "Bader_charge_e": 0.62}], "trapped_electrons": {"of_the_highest_filled_level": "Zn with 3 O has 17% (and gains 0.50 e), Zn with 3 O has 14% (and gains 0.42 e), Zn with 3 O has 8% (and gains 0.18 e)", "closest_of_those_metals": "Zn–Zn at 2.49 Å, against 2.98 in the perfect film"}}, "end_over_the_start_eV": {"r²SCAN": -0.32, "HSE06": -0.39, "DD-PBE0": -0.38, "HISS": -0.28, "HSE06, relaxed": -0.4}, "barrier_eV": {"r²SCAN": 1.52, "HSE06": 1.67, "DD-PBE0": 1.69, "HISS": 1.98, "HSE06, relaxed": 1.66}, "barrier's_range_across_methods": {"eV": 0.46, "percent_of_their_mean": 27}, "zero-point_change_eV": -0.1, "rates": {"100 °C": {"prefactor_THz": 850.0, "log10_of_the_rate_per_second": {"r²SCAN": -5.7, "HSE06": -7.6, "DD-PBE0": -7.9, "HISS": -11.8, "HSE06, relaxed": -7.4}, "range_in_decades": 6.2, "H's_rate_over_D's": 3.8}, "250 °C": {"prefactor_THz": 260.0, "log10_of_the_rate_per_second": {"r²SCAN": -0.3, "HSE06": -1.6, "DD-PBE0": -1.8, "HISS": -4.7, "HSE06, relaxed": -1.5}, "range_in_decades": 4.4, "H's_rate_over_D's": 2.2}, "400 °C": {"prefactor_THz": 170.0, "log10_of_the_rate_per_second": {"r²SCAN": 2.8, "HSE06": 1.7, "DD-PBE0": 1.6, "HISS": -0.6, "HSE06, relaxed": 1.8}, "range_in_decades": 3.4, "H's_rate_over_D's": 1.8}}}, {"hop": "from H on metal to a hydroxyl", "saddles_on_the_way": 1, "H_moves_Å": [3.22], "film's_change": {"furthest_move": "Zn by 0.70 Å", "move_over_0.5_Å": "2 Zn", "bonds_broken": "2 Zn–O", "bonds_made": "1 Zn–O"}, "saddle": {"its_unstable_mode_moves_most": "H", "hydrogen": [{"nearest_O_Å": 1.432, "next_O_Å": 2.72, "between_those_O_Å": 3.71, "nearest_O's_metals": "Zn at 1.94 Å (4 O), Zn at 1.98 Å (4 O), Zn at 2.14 Å (3 O), In at 2.37 Å (6 O)", "its_metals": "Zn at 1.69 Å (3 O), Zn at 1.92 Å (3 O)", "Bader_charge_e": 0.02}], "atoms_within_3.5_Å_of_the_moving_H_xyz": "H 0.00 0.00 0.00; O -1.26 -0.29 -0.61; Zn 0.54 0.37 -1.56; Zn 1.79 -0.14 0.68; Zn -2.06 1.38 0.10; O 1.05 -1.47 2.04; Zn -2.07 -1.95 0.01; O -1.02 2.33 1.47; Zn 0.92 2.15 1.95; O 1.15 -0.99 -2.69; O -1.95 -1.33 2.05; O -0.65 1.18 -2.90; In -0.48 -0.40 3.26; O 3.03 -1.48 0.00; Zn 0.08 -3.11 1.39", "imaginary_wavenumber_cm⁻¹": 1319}, "end": {"hydrogen_is": "a hydroxyl", "hydrogen": [{"nearest_O_Å": 1.006, "next_O_Å": 1.62, "between_those_O_Å": 2.6, "nearest_O's_metals": "Zn at 2.03 Å (4 O), Zn at 2.07 Å (3 O), Zn at 2.10 Å (4 O)", "Bader_charge_e": 0.62}], "trapped_electrons": {"of_the_highest_filled_level": "Zn with 3 O has 19% (and gains 0.53 e), Zn with 3 O has 14% (and gains 0.39 e), Zn with 3 O has 8% (and gains 0.17 e)", "closest_of_those_metals": "Zn–Zn at 2.48 Å, against 2.98 in the perfect film"}}, "end_over_the_start_eV": {"r²SCAN": 0.19, "HSE06": 0.19, "DD-PBE0": 0.2, "HISS": 0.47, "HSE06, relaxed": 0.18}, "barrier_eV": {"r²SCAN": 1.65, "HSE06": 1.8, "DD-PBE0": 1.82, "HISS": 2.13, "HSE06, relaxed": 1.81}, "barrier's_range_across_methods": {"eV": 0.48, "percent_of_their_mean": 26}, "zero-point_change_eV": -0.09, "rates": {"100 °C": {"prefactor_THz": 1200.0, "log10_of_the_rate_per_second": {"r²SCAN": -7.3, "HSE06": -9.3, "DD-PBE0": -9.5, "HISS": -13.7, "HSE06, relaxed": -9.3}, "range_in_decades": 6.4, "H's_rate_over_D's": 3.9}, "250 °C": {"prefactor_THz": 330.0, "log10_of_the_rate_per_second": {"r²SCAN": -1.4, "HSE06": -2.9, "DD-PBE0": -3.0, "HISS": -6.0, "HSE06, relaxed": -2.9}, "range_in_decades": 4.6, "H's_rate_over_D's": 2.1}, "400 °C": {"prefactor_THz": 210.0, "log10_of_the_rate_per_second": {"r²SCAN": 1.9, "HSE06": 0.8, "DD-PBE0": 0.7, "HISS": -1.6, "HSE06, relaxed": 0.8}, "range_in_decades": 3.6, "H's_rate_over_D's": 1.8}}}]}], "note_on_the_runs": "A run of rough relaxations has up to four, with the time of all and the steps of the longest.", "run_times": ["rough r²SCAN relaxations of a search, in our DFT code, 15 runs (153 atoms): 205 to 464 s each on 8 vCPUs (AMD EPYC).", "rough r²SCAN bands, with their saddles and descents, in our DFT code, 51 runs (153 atoms): 79 to 1,952 s each on 8 vCPUs (AMD EPYC).", "r²SCAN saddle search and single point, in our DFT code, 3 runs (153 atoms): 146 to 210 s each on 8 vCPUs (AMD EPYC).", "single points in HSE06, DD-PBE0, HISS, with the search for lower states, in our DFT code, 6 runs (153 atoms): 33 to 36 s each on one H200.", "HSE06 saddle search and single point, in our DFT code, 3 runs (153 atoms): 21 to 23 s each on one H200.", "r²SCAN relaxation and single point, in our DFT code, 3 runs (153 atoms): 115 to 145 s each on 8 vCPUs (AMD EPYC).", "HSE06 relaxation and single point, in our DFT code, 3 runs (153 atoms): 18 to 23 s each on one H200.", "the whole cell's rough r²SCAN force constants, by finite differences, in our DFT code, 4 runs (153 atoms): 130 to 136 s each on one H200.", "single point with r²SCAN, then the RPA, in our DFT code, 2 runs (153 atoms): 65 to 67 s each on one H200."]}